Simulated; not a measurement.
{"material": "amorphous Si₂₀Se₆₁.₆Te₁₈.₄", "family": "chalcogenide glasses", "design": {"Ge": 0, "As": 0, "Sb": 0, "Si": 20, "Ga": 0, "chalcogens": {"Se": 77, "Te": 23}}, "nominal_atomic_percent": {"Si": 20, "Se": 61.6, "Te": 18.4}, "method": "One small cell of this glass, which a learned potential quenched from the melt. r²SCAN-D3 in the DFT code relaxed the atoms without spin, in a cell whose volume the potential had set, and HSE06 was run on the result. A gap lies between a cell's highest filled and lowest empty levels at Γ. The gap without tail states leaves about four orbitals per hundred atoms out of each band. The formation energy is from the elements' crystals, with no correction. The quench is many orders of magnitude faster than any real melt's, and the glass has no hydrogen or pores, so a deposited film may be denser or lighter. This composition may crystallise or unmix when it is really melted. In tests r²SCAN-D3 lowered the potential's resting cells by 20 to 75 meV/atom, so the potential's structures are approximate.", "check_against_measurements": "None of these values has been checked against measurements.", "atoms_in_the_cell": {"Se": 50, "Si": 16, "Te": 15}, "shows_crystalline_order": false, "formation_energy_ev_per_atom": -0.206, "r2scan_gap_ev": 0.563, "r2scan_gap_without_tail_states_ev": 1.659, "hse06_gap_ev": 0.774, "hse06_gap_without_tail_states_ev": 2.162, "relaxation": {"converged": true, "steps": 19, "energy_change_ev": -2.763, "largest_force_left_ev_per_angstrom": 0.054}, "structure_from_the_learned_potential": {"cubic_cell_side_angstrom": 13.945, "positions_angstrom": {"Se": [[10.921, 3.435, 5.706], [13.284, 5.465, 7.446], [13.331, 8.551, 0.682], [6.287, 0.003, 10.969], [11.411, 11.711, 10.25], [1.738, 6.891, 2.704], [10.387, 10.818, 13.524], [6.843, 7.417, 6.503], [3.624, 0.583, 4.315], [4.031, 0.092, 0.432], [2.586, 10.426, 1.445], [5.661, 6.506, 0.873], [0.588, 6.657, 10.727], [3.181, 11.21, 11.449], [8.163, 5.252, 3.597], [7.142, 3.594, 6.525], [11.298, 2.929, 1.793], [0.861, 0.113, 11.154], [1.767, 0.333, 1.095], [12.102, 5.729, 2.906], [10.162, 3.378, 13.767], [7.429, 5.995, 11.801], [6.393, 2.95, 13.772], [11.525, 11.455, 1.518], [3.786, 5.024, 11.93], [10.199, 7.168, 6.029], [9.76, 10.708, 7.058], [2.611, 9.781, 9.675], [6.983, 9.567, 13.002], [12.492, 0.372, 13.17], [8.725, 1.563, 3.662], [9.523, 8.552, 9.853], [0.455, 2.624, 3.801], [3.297, 9.042, 5.936], [4.485, 5.649, 4.657], [3.44, 3.532, 1.966], [7.539, 12.351, 1.538], [9.837, 4.958, 8.967], [13.1, 9.148, 8.203], [1.054, 11.937, 12.127], [3.657, 6.361, 8.287], [9.335, 7.256, 0.831], [9.798, 1.394, 10.756], [4.509, 9.355, 2.299], [3.105, 2.77, 12.146], [0.129, 10.045, 4.102], [0.284, 4.799, 0.015], [12.975, 3.222, 10.983], [11.17, 6.376, 12.246], [8.63, 8.941, 2.374]], "Si": [[11.377, 2.148, 12.241], [6.672, 5.469, 5.311], [12.969, 7.038, 9.079], [4.574, 7.185, 6.357], [11.027, 5.299, 7.029], [10.868, 6.717, 10.001], [5.782, 5.036, 13.065], [7.38, 7.395, 13.606], [2.315, 1.733, 2.831], [8.753, 3.483, 4.92], [0.977, 9.011, 2.291], [13.769, 6.472, 1.512], [8.387, 10.424, 0.649], [11.02, 9.943, 8.842], [4.218, 2.349, 0.164], [13.162, 5.289, 11.991]], "Te": [[6.695, 12.083, 9.284], [2.657, 13.8, 9.102], [4.926, 10.468, 4.555], [7.452, 0.033, 5.337], [8.152, 11.662, 3.964], [8.415, 13.906, 12.377], [1.782, 12.792, 4.824], [12.7, 13.116, 8.491], [1.948, 2.086, 7.737], [4.972, 12.814, 7.323], [12.223, 7.826, 4.475], [11.414, 12.41, 6.133], [0.142, 0.968, 5.847], [11.206, 0.183, 1.444], [4.591, 8.206, 9.774]]}}, "structure_relaxed_by_dft": {"cubic_cell_side_angstrom": 13.945, "positions_angstrom": {"Se": [[11.113, 3.675, 5.702], [13.47, 5.823, 7.264], [13.14, 8.508, 0.627], [6.586, 13.285, 11.433], [11.617, 12.326, 9.968], [1.39, 6.666, 2.673], [9.799, 10.732, 13.664], [6.787, 7.28, 6.522], [3.893, 0.552, 4.07], [3.957, 13.83, 0.084], [2.319, 10.284, 1.643], [5.369, 6.339, 0.777], [0.631, 6.719, 10.664], [2.652, 10.346, 11.917], [8.02, 5.024, 3.735], [7.444, 3.429, 6.784], [11.082, 3.438, 1.792], [1.17, 13.804, 11.144], [1.75, 0.072, 0.955], [11.649, 5.649, 2.562], [9.943, 3.628, 13.694], [7.197, 6.032, 11.735], [6.252, 2.78, 13.284], [11.431, 11.649, 1.199], [3.41, 5.008, 12.199], [10.437, 7.664, 5.996], [10.738, 11.061, 6.545], [2.969, 9.85, 9.558], [6.605, 9.577, 13.173], [12.519, 0.892, 13.132], [9.067, 1.385, 3.972], [9.853, 9.183, 9.621], [0.502, 2.324, 3.591], [3.132, 8.627, 6.224], [4.393, 5.102, 5.212], [3.494, 3.268, 1.714], [7.063, 12.128, 2.04], [9.881, 5.538, 8.661], [13.559, 9.504, 8.393], [0.702, 11.532, 11.768], [3.912, 6.156, 8.751], [9.007, 7.171, 0.812], [9.614, 1.818, 10.652], [4.202, 9.164, 2.5], [2.833, 2.732, 11.937], [13.711, 9.803, 4.18], [0.02, 4.778, 13.738], [12.657, 3.516, 10.68], [11.114, 6.741, 12.026], [8.11, 8.591, 2.477]], "Si": [[11.193, 2.484, 12.153], [6.659, 5.2, 5.544], [13.168, 7.331, 8.97], [4.552, 6.869, 6.678], [11.238, 5.664, 6.804], [10.976, 7.192, 9.789], [5.569, 4.925, 12.934], [7.062, 7.36, 13.6], [2.383, 1.494, 2.618], [8.924, 3.348, 5.024], [0.713, 8.816, 2.342], [13.482, 6.362, 1.352], [7.929, 10.333, 0.971], [11.485, 10.466, 8.666], [4.096, 2.15, 13.748], [13.013, 5.477, 11.794]], "Te": [[6.774, 11.408, 9.656], [3.108, 13.4, 9.298], [4.565, 10.174, 4.786], [7.41, 13.858, 5.674], [8.327, 11.693, 4.336], [8.955, 13.716, 12.1], [2.152, 13.046, 5.202], [13.469, 13.296, 8.453], [2.897, 1.914, 8.255], [5.455, 12.365, 7.474], [11.513, 8.506, 3.838], [11.809, 13.374, 6.24], [0.834, 1.415, 6.081], [11.278, 0.204, 1.359], [4.911, 8.287, 9.823]]}}, "run_times": ["a learned potential's quench at 0.5 K/ps in LAMMPS, 4 melts to a run, 4 runs (399 to 401 atoms): 4,323 to 6,240 s each on 4 vCPUs (AMD EPYC).", "a learned potential's quench of 6 small cells in LAMMPS (81 atoms): 322 s on 4 vCPUs (AMD EPYC).", "r²SCAN-D3 relaxation, 6 runs (79 to 81 atoms): 148 to 479 s each on 16 vCPUs (Intel Xeon).", "r²SCAN-D3 single point, 6 runs (79 to 81 atoms): 9 to 21 s each on 16 vCPUs (Intel Xeon).", "HSE06 single point, 6 runs (79 to 81 atoms): 41 to 73 s each on 16 vCPUs (Intel Xeon)."]}